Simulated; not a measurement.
{"formula": "Sr2AgAu3", "space_group": "Cm", "property": "orbital make-up of the electronic states", "method": {"name": "r²SCAN, with Löwdin's projections of the states", "program": "our DFT code", "known_error": "In our tests on 61 crystals, our DFT code and VASP agreed within 0.05 eV on a centre and 1 point on a share nine times in ten, but another choice of orbitals often changes a share by 10 to 60% of itself, and typically moves a centre by 0.1 eV, or by 0.3 for an early metal's d and 0.7 for a metal's p."}, "notes": ["Our DFT code projects the states on free atoms' orbitals, made orthogonal by Löwdin's method, and our own script averages over energy, so counts and shares are approximate.", "A shell's centre is the mean energy of the middle 80% of its filled states, over all its element's atoms, and its marks are the means around their 10% and 90% points. Its count includes its share of the bonds, so a formally empty shell has one too.", "Energies are from the Fermi level, and states are counted down to −12 eV. A shell may have gaps between its marks, so its centre is a mean and needn't be a level. Weight in a distant band can pull a mark far out, and the centre too.", "Densities of states are of both spins, and are converged to about 5%, except beside narrow peaks and in dips. Those at the Fermi level are averaged over about 0.1 eV, so beside a steep edge they take in its tail.", "The empty d shell of Sr is projected on for the shares, and not for the counts.", "The d shell of Sr is wide enough to take in part of the neighbours' states, so its weight at the Fermi level can be too high.", "These states are calculated without spin–orbit coupling, which would split Au 5d."], "caution": "Some of these results are doubtful; see the notes after them.", "structure": {"cell": {"a": 11.151, "b": 4.762, "c": 7.575, "beta": 132.24}, "sites": [["Sr", "2a", 0, 0, 0], ["Sr", "2a", 0.0789, 0, 0.5811], ["Ag", "2a", 0.374, 0, 0.1838], ["Au", "2a", 0.3752, 0, 0.5826], ["Au", "2a", 0.6966, 0, 0.4047], ["Au", "2a", 0.7052, 0, 0.9969]], "relaxed_in": "r²SCAN", "starting_structure": "a guess, made by putting other elements into another crystal's structure, and relaxing or resizing it with learned potentials"}, "values": {"filled_shells": {"Ag 4d": {"electrons_per_atom": 9.9, "centre_eV": -4.93, "lower_mark_eV": -5.8, "upper_mark_eV": -3.5}, "Au 5d": {"electrons_per_atom": 9.8, "centre_eV": -4.47, "lower_mark_eV": -5.6, "upper_mark_eV": -3.2}}, "states_at_the_fermi_level_per_eV_per_atom": 0.28, "mean_states_per_eV_per_atom_in_ranges_from_the_fermi_level": {"−1.5 to 0 eV": 0.26, "−0.3 to 0 eV": 0.28, "0 to 0.3 eV": 0.31, "0 to 1.5 eV": 0.54}, "shares_at_the_fermi_level_percent": {"Sr 4d": 37, "Au 5d": 7, "Ag 4d": 1, "the rest": 54}, "states_at_the_fermi_level_per_eV_per_atom_of_its_element": {"Sr 4d": 0.32, "Ag 4d": 0.023, "Au 5d": 0.038}}, "ground_state": {"method": "r²SCAN", "program": "our DFT code", "energy_above_hull_meV_per_atom": 0, "magnetic_order": "none"}, "notes_on_the_results": {"notes": ["Within 1.5 eV of the Fermi level the density of states, per eV and atom and averaged over about 0.1 eV, is highest (0.74) at +1.15 eV. Within 1.5 eV of the Fermi level it is lowest (0.22) at the lower end of that range.", "The rest of the states lies in shells that aren't named, such as most elements' outer s, or in no orbital, as between the atoms. At the Fermi level it is so large that the named shells are a poor description. Most metals' empty p shells aren't projected on, so their neighbours' counts and shares take in part of that weight.", "The remaining notes are on the crystal's structure and ground state.", "Learned potentials relaxed some other structures of this formula and put them higher, and DFT didn't calculate them, so one may still be lower."]}, "run_times": {"this_property": ["Our DFT code, r²SCAN single point with density of states, 2 runs (6 atoms, 9×9×9 k-mesh, 16×16×16 k-mesh for the density of states): 72 to 97 s each on 16 vCPUs (AMD EPYC).", "Of these, the runs added for the analysis of the shells (methods run: r²SCAN) used 19 vCPU-minutes.", "Of these, the runs added for the analysis of the Fermi level (methods run: r²SCAN) used 26 vCPU-minutes.", "A calculation may also rest on runs that weren't added for it."]}}